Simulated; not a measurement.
{"material": "P6₃/mmc PdTe(10-10) on P-4m2 AlInAs₂(112) [zincblende (110)]", "family": "metals on semiconductors and insulators", "design": {"substrate": "AlInAs2", "film": "PdTe", "fit": 1}, "method": "One abrupt interface between two stoichiometric slabs in vacuum, at 0 K, with the film strained to the substrate. Indices are on the axes of each space group's standard setting. Each crystal was relaxed beforehand in r²SCAN+rVV10 in VASP. The learned potential PET-MAD ranked its faces and endings, and with D3 chose the arrangement, and but for magnetic metals and some other magnets set the film's thinning and inner displacements and each slab's far face, which DFT holds as they are. r²SCAN+rVV10 in our DFT code (PAW, 480 eV, dipole correction) relaxed up to 6 Å on each side of the interface, and the same atoms of each slab alone, for up to three pairs of endings. The values are those of the pair with the highest work of separation less the cost of its two cuts, which is the potential's less what the bare slabs gain in DFT. Band edges are those of the unstrained bulk crystals in HSE06, plus any spin–orbit shift from r²SCAN in VASP, lined up by the atoms' potentials in each slab's middle, and followed to the interface along any field there.", "check_against_measurements": {"summary": "The barriers were compared with published measurements on 249 pairs, whatever face was measured and with a pair's two barriers related by its measured gap, and were 0.45 eV off for electrons and 0.53 for holes (root mean square), with the largest misses on wide gaps. Their differences between two substrates under one metal beat predicting none, though for electrons only narrowly without the gaps of over 5 eV, but those between two metals on one substrate didn't: they were 0.44 eV off against 0.38, though 70% of those measured at 0.2 eV or more had the right sign. The works were compared with those of 62 pairs, mostly from liquid drops on ceramics or glass and then raised by 28% (the median by which the solid metals' calculated surface energies exceed their liquids' measured surface tensions), and were 0.76 J/m² too high on average, most of all on nitrides, SiC and diamond, and their differences were worse than predicting none (1.04 against 0.54 J/m²). The dipole is unchecked. Where two metals' barriers were calculated to differ by 0.65 eV or more, the measured difference was typically a third of that, so a ranking of metals is the calculation's, and may not hold in real contacts. The 25 electron barriers that were calculated at 0.6 eV or less, with 1.5 eV or more for holes, were 0.5 eV too low on average. About a fifth of the library was added after this comparison: most of its magnets, ordered alloys and semimetals, every crystal of over 24 atoms, and those with Pr, Nd or a noble gas. Eleven electron barriers with those metals, seven of them Cr's, were then 0.77 eV off, or 0.43 without Cr on BN, which was 2.2 eV too low. Three more were stopped unfinished.", "properties": {"electron barrier": {"bar": "missed, with an error in a change of substrate of 0.63 eV, against a bar of 0.40 and 1.31 for predicting no change", "least_change_taken_as_resolved": "0.65 eV"}, "hole barrier": {"bar": "missed, with an error in a change of substrate of 0.80 eV, against a bar of 0.40 and 1.71 for predicting no change", "least_change_taken_as_resolved": "0.8 eV"}}, "failed": {"a barrier's change between two metals on one substrate": "an error of 0.44 eV, against a bar of 0.40 and 0.38 for predicting no change", "work of separation": "an error in a change of 1.04 J/m², against a bar of 0.45 and 0.54 for predicting no change"}}, "known_limit": "Against measurements of liquid metals on crystals with a gap, this method's works of separation did worse than predicting no change. They are those of ideal, clean faces, and can be many times the measured ones, above all on diamond, SiC and nitrides.", "warnings": ["AlInAs₂ is a small ordered cell, which stands for a crystal whose mixed atoms are usually disordered. Its gap and band edges may differ from a random one's by a few tenths of an eV.", "Nothing tests how far the two crystals would react in time, or whether this interface could be grown. Other faces, endings or oxygen contents can give very different values."], "substrate": {"formula": "AlInAs2", "space_group": "P-4m2", "lattice_lengths_A": [4.14, 4.14, 5.898], "face": "(112)", "cells_in_the_ending": 1, "outer_planes_before_relaxing": "AlInAs₂, AlInAs₂ at 2.2 Å", "on_the_relaxed_bare_face": "each element's outermost atom lies at a depth of 0.0 Å for As, 0.7 Å for In and 0.8 Å for Al", "hse06_gap_eV": 1.4, "r2scan_rvv10_gap_without_spin_orbit_coupling_eV": 1.22, "spin_orbit_coupling_included": true, "bare_ionisation_energy_eV": 5.35, "bare_electron_affinity_eV": 3.95}, "film": {"formula": "PdTe", "space_group": "P6_3/mmc", "lattice_lengths_A": [4.17, 4.17, 5.708], "face": "(10-10)", "cells_in_the_ending": 1, "outer_planes_before_relaxing": "Te, Pd₂ at 1.2 Å, Te at 2.4 Å", "on_the_relaxed_bare_face": "each element's outermost atom lies at a depth of 0.0 Å for Te and 1.2 Å for Pd", "note": "The lattice lengths are the unstrained crystal's, and the bare levels the strained film's.", "bare_work_function_eV": 4.97}, "fit": "2 cells of PdTe(10-10) on 1 of AlInAs₂(112), with [0001] along [1-10], in 48.7 Å² and 76 atoms; the film is strained by +2.6% and −0.4% in the plane and −1.4% along its normal", "values": {"electron_barrier_eV": 0.89, "hole_barrier_eV": 0.51, "work_of_separation_J_per_m2": 1.01, "shortest_distance_across_A": 2.57, "interface_dipole_eV": 0.13}, "standard_errors": {}, "definitions": {"electron_barrier_eV": "The substrate's conduction edge less the Fermi level.", "hole_barrier_eV": "The Fermi level less the substrate's valence edge.", "work_of_separation_J_per_m2": "The energy to part the interface into two relaxed slabs, with the film still strained.", "shortest_distance_across_A": "The shortest distance between an atom of the substrate and one of the film.", "interface_dipole_eV": "How far joining raises the film's levels against the substrate's, from where a common vacuum level puts them."}, "search": ["the learned potential PET-MAD, with D3's dispersion, relaxed 32 placings, and has a work of separation of 1.02 J/m² for this one", "AlInAs₂ ends, before relaxing and in one cell of its face, in AlInAs₂, AlInAs₂ at 2.2 Å", "PdTe ends, before relaxing and in one cell of its face, in Te, Pd₂ at 1.2 Å, Te at 2.4 Å", "AlInAs₂'s indices are on its ordered cell's axes, and its (112) is the (110) face of its parent zincblende"], "other_endings": [], "bonding": "shortest distance across 2.57 Å (Pd–As, the film's atom first); contacts within 1.17 times their covalent radii and 0.7 Å of both atoms' shortest: Pd–As 4.1 per nm² at 2.57–2.59 Å, Te–Al 2.1 per nm² at 2.68 Å, Te–In 2.1 per nm² at 2.86 Å", "structure": {"cell_A": [[5.855, 0.0, 0.0], [0.0, 8.311, 0.0], [0.0, 0.0, 50.4]], "symbols": "As In Al As As In Al As As In Al As As In Al As As In Al As As In Al As As In Al As As In Al As As In Al As As In Al As As In Al As Te Pd Pd Te Te Pd Pd Te Te Pd Pd Te Te Pd Pd Te Te Pd Pd Te Te Pd Pd Te Te Pd Pd Te Te Pd Pd Te", "substrate_atoms": 44, "positions_from_the_learned_potential_A": [[4.31, 1.82, 7.39], [5.43, 4.05, 8.15], [5.42, 8.14, 8.19], [4.11, 6.2, 7.56], [1.46, 8.08, 9.71], [2.95, 1.93, 9.66], [2.93, 6.1, 9.72], [1.48, 4.1, 9.9], [4.37, 6.02, 11.75], [5.83, 8.2, 11.89], [5.84, 4.03, 11.88], [4.35, 2.05, 11.92], [1.46, 3.96, 13.85], [2.93, 6.12, 13.93], [2.93, 1.97, 13.93], [1.46, 8.29, 14.02], [4.39, 1.9, 15.92], [5.85, 4.06, 16.01], [0.0, 8.22, 16.01], [4.39, 6.23, 16.1], [1.46, 8.14, 18.0], [2.93, 2.0, 18.09], [2.93, 6.16, 18.09], [1.46, 4.17, 18.18], [4.39, 6.08, 20.08], [0.0, 8.25, 20.17], [5.85, 4.09, 20.17], [4.39, 2.11, 20.26], [1.46, 4.02, 22.16], [2.93, 6.19, 22.24], [2.93, 2.03, 22.24], [1.46, 0.04, 22.33], [4.36, 1.95, 24.27], [5.82, 4.11, 24.28], [5.83, 8.28, 24.28], [4.38, 6.29, 24.45], [1.47, 8.2, 26.23], [2.93, 2.06, 26.5], [2.91, 6.22, 26.46], [1.47, 4.23, 26.4], [4.26, 6.12, 28.57], [5.73, 8.25, 28.26], [5.77, 4.19, 28.27], [4.43, 2.17, 28.7], [5.2, 2.09, 43.01], [3.77, 4.16, 41.83], [0.78, 4.16, 41.83], [2.28, 6.24, 40.85], [5.2, 4.16, 39.47], [3.73, 2.08, 38.36], [0.83, 2.08, 38.36], [2.29, 4.16, 37.18], [5.21, 2.08, 35.99], [3.72, 4.16, 34.86], [0.78, 4.17, 34.72], [2.31, 6.23, 33.63], [4.93, 4.16, 32.42], [3.46, 2.13, 31.04], [0.47, 2.08, 31.5], [1.69, 4.17, 30.25], [5.2, 6.24, 43.01], [3.77, 0.0, 41.83], [0.78, 0.01, 41.83], [2.28, 2.08, 40.85], [5.2, 0.01, 39.47], [3.73, 6.24, 38.36], [0.83, 6.24, 38.36], [2.29, 0.01, 37.18], [5.21, 6.24, 35.99], [3.72, 0.0, 34.85], [0.8, 0.0, 34.73], [2.3, 2.09, 33.64], [5.01, 0.0, 32.47], [3.45, 6.18, 31.0], [0.46, 6.24, 31.49], [1.84, 0.0, 30.32]], "relaxed_positions_A": [[4.31, 1.82, 7.39], [5.43, 4.05, 8.15], [5.42, 8.14, 8.19], [4.11, 6.2, 7.56], [1.46, 8.08, 9.71], [2.95, 1.93, 9.66], [2.93, 6.1, 9.72], [1.48, 4.1, 9.9], [4.37, 6.02, 11.75], [5.83, 8.2, 11.89], [5.84, 4.03, 11.88], [4.35, 2.05, 11.92], [1.46, 3.96, 13.85], [2.93, 6.12, 13.93], [2.93, 1.97, 13.93], [1.46, 8.29, 14.02], [4.39, 1.9, 15.92], [5.85, 4.06, 16.01], [0.0, 8.22, 16.01], [4.39, 6.23, 16.1], [1.46, 8.14, 18.0], [2.93, 2.0, 18.09], [2.93, 6.16, 18.09], [1.46, 4.17, 18.18], [4.39, 6.08, 20.08], [0.0, 8.25, 20.17], [5.85, 4.09, 20.17], [4.39, 2.11, 20.26], [1.46, 4.02, 22.16], [2.93, 6.19, 22.24], [2.93, 2.03, 22.24], [1.46, 0.04, 22.33], [4.35, 1.95, 24.28], [5.82, 4.11, 24.28], [5.83, 8.28, 24.29], [4.38, 6.29, 24.44], [1.49, 8.2, 26.22], [2.95, 2.06, 26.53], [2.92, 6.21, 26.46], [1.47, 4.22, 26.39], [4.28, 6.12, 28.57], [5.75, 8.25, 28.26], [5.79, 4.19, 28.28], [4.46, 2.17, 28.71], [5.17, 2.08, 43.06], [3.73, 4.16, 41.88], [0.75, 4.16, 41.88], [2.24, 6.24, 40.89], [5.17, 4.16, 39.52], [3.69, 2.08, 38.41], [0.79, 2.08, 38.41], [2.25, 4.16, 37.23], [5.18, 2.08, 36.04], [3.69, 4.16, 34.88], [0.78, 4.16, 34.8], [2.26, 6.23, 33.67], [4.93, 4.16, 32.46], [3.47, 2.12, 31.08], [0.49, 2.08, 31.58], [1.7, 4.17, 30.3], [5.17, 6.24, 43.06], [3.73, -0.0, 41.88], [0.75, 0.01, 41.88], [2.24, 2.08, 40.89], [5.17, 0.0, 39.52], [3.69, 6.24, 38.41], [0.79, 6.24, 38.41], [2.25, 0.0, 37.23], [5.18, 6.24, 36.04], [3.68, -0.0, 34.87], [0.78, 0.0, 34.79], [2.26, 2.09, 33.68], [4.98, 0.0, 32.5], [3.46, 6.18, 31.02], [0.47, 6.24, 31.57], [1.85, -0.01, 30.35]], "largest_force_eV_per_A": 0.012}, "run_times": ["structure search with the learned potential PET-MAD and D3 (76 atoms): 190 s on 16 vCPUs (AMD EPYC).", "r²SCAN+rVV10 potentials and edges of a bulk crystal in our DFT code (4 atoms): 4 s on 16 vCPUs (AMD EPYC).", "HSE06 band edges of a bulk crystal in our DFT code (4 atoms): 7 s on 16 vCPUs (AMD EPYC).", "r²SCAN+rVV10 relaxation of a slab in our DFT code, 3 runs (32 to 76 atoms): 88 to 443 s each on 16 vCPUs (Intel Xeon).", "r²SCAN+rVV10 single point of a slab in our DFT code, 3 runs (32 to 76 atoms): 53 to 458 s each on 16 vCPUs (Intel Xeon)."]}